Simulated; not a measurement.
{"material": "P4₂/mnm ZnF₂(110) on R-3m MgCN₂(01-12)", "family": "junctions of semiconductors and insulators", "design": {"substrate": "MgCN2", "film": "ZnF2", "fit": 1}, "method": "One abrupt interface between two stoichiometric slabs in vacuum, at 0 K, with the film strained to the substrate. Indices are on the axes of each space group's standard setting. Each crystal was relaxed beforehand in r²SCAN+rVV10 in VASP. The learned potential PET-MAD ranked its faces and endings, and with D3 chose the arrangement, and but for magnetic metals and some other magnets set the film's thinning and inner displacements and each slab's far face, which DFT holds as they are. r²SCAN+rVV10 in our DFT code (PAW, 480 eV, dipole correction) relaxed up to 6 Å on each side of the interface, and the same atoms of each slab alone, for up to three pairs of endings. The values are those of the pair with the highest work of separation less the cost of its two cuts, which is the potential's less what the bare slabs gain in DFT. Band edges are those of the unstrained bulk crystals in HSE06, plus any spin–orbit shift from r²SCAN in VASP, lined up by the atoms' potentials in each slab's middle, and followed to the interface along any field there.", "check_against_measurements": {"summary": "The valence offsets were compared with published measurements on 103 pairs, whatever face was measured, and the conduction offsets on 40, many of them derived from measured gaps. They were 0.91 and 0.93 eV off (root mean square). Half of the valence offsets were within 0.38 eV, but 19 missed by over 1 eV, and the worst by 3.9 eV. Sorted afterwards, those with a face that is said to be made neutral by a partly filled plane, or with a warning of a field, did no better than predicting no change, and those with a gap of over 6 eV were about 1.2 eV off. The work and the dipole are unchecked. About a fifth of the library was added after this comparison: most of its magnets, ordered alloys and semimetals, every crystal of over 24 atoms, and those with Pr, Nd or a noble gas.", "properties": {"valence offset": {"bar": "missed, with a mean error in a change of 0.92 eV, against a bar of 0.35 and 1.76 for predicting no change", "least_change_taken_as_resolved": "0.95 eV"}, "conduction offset": {"bar": "missed, with a mean error in a change of 0.70 eV, against a bar of 0.35 and 1.42 for predicting no change", "least_change_taken_as_resolved": "0.95 eV"}}}, "known_limit": "Our DFT code often warns that a k-mesh, which is shifted off Γ, lacks the crystal's symmetry. For 107 bulk crystals with that warning, the HSE06 gaps were within 0.1 eV of VASP's. Its effect on the slabs is untested.", "warnings": ["Nothing tests how far the two crystals would react in time, or whether this interface could be grown. Other faces, endings or oxygen contents can give very different values."], "caution": "Some of these results are doubtful; see the notes after them.", "substrate": {"formula": "MgCN2", "space_group": "R-3m", "lattice_lengths_A": [3.243, 3.243, 14.116], "face": "(01-12)", "cells_in_the_ending": 1, "outer_planes_before_relaxing": "N, MgC at 0.5 Å, N at 0.9 Å, N at 2.6 Å", "on_the_relaxed_bare_face": "each element's outermost atom lies at a depth of 0.0 Å for N, 0.3 Å for C and 0.5 Å for Mg", "hse06_gap_eV": 5.03, "r2scan_rvv10_gap_without_spin_orbit_coupling_eV": 4.21, "spin_orbit_coupling_included": false, "bare_ionisation_energy_eV": 6.16, "bare_electron_affinity_eV": 1.13}, "film": {"formula": "ZnF2", "space_group": "P4_2/mnm", "lattice_lengths_A": [4.683, 4.683, 3.132], "face": "(110)", "cells_in_the_ending": 1, "outer_planes_before_relaxing": "F, Zn₂F₂ at 1.3 Å, F at 2.6 Å", "on_the_relaxed_bare_face": "each element's outermost atom lies at a depth of 0.0 Å for F and 1.1 Å for Zn", "note": "The lattice lengths are the unstrained crystal's, and the bare levels the strained film's.", "hse06_gap_eV": 6.15, "r2scan_rvv10_gap_without_spin_orbit_coupling_eV": 4.2, "spin_orbit_coupling_included": true, "bare_ionisation_energy_eV": 10.07, "bare_electron_affinity_eV": 3.91}, "fit": "3 cells of ZnF₂(110) on 4 of MgCN₂(01-12), with [001] along [2-1-10], in 65.7 Å² and 220 atoms; the film is strained by +3.5% and +2.0% in the plane and −1.7% along its normal", "values": {"valence_offset_eV": -2.61, "conduction_offset_eV": -1.49, "work_of_separation_J_per_m2": 0.92, "shortest_distance_across_A": 1.9, "interface_dipole_eV": 1.3, "alignment": "staggered (type II), with the lower conduction edge in ZnF₂ and the higher valence edge in MgCN₂"}, "standard_errors": {}, "definitions": {"valence_offset_eV": "The film's valence edge less the substrate's.", "conduction_offset_eV": "The film's conduction edge less the substrate's.", "work_of_separation_J_per_m2": "The energy to part the interface into two relaxed slabs, with the film still strained.", "shortest_distance_across_A": "The shortest distance between an atom of the substrate and one of the film.", "interface_dipole_eV": "How far joining raises the film's levels against the substrate's, from where a common vacuum level puts them."}, "search": ["the learned potential PET-MAD, with D3's dispersion, relaxed 32 placings, and has a work of separation of 0.66 J/m² for this one", "MgCN₂ ends, before relaxing and in one cell of its face, in N, MgC at 0.5 Å, N at 0.9 Å, N at 2.6 Å", "ZnF₂ ends, before relaxing and in one cell of its face, in F, Zn₂F₂ at 1.3 Å, F at 2.6 Å"], "other_endings": [], "bonding": "shortest distance across 1.90 Å (F–Mg, the film's atom first); contacts within 1.17 times their covalent radii and 0.7 Å of both atoms' shortest: F–Mg 6.1 per nm² at 1.90–2.04 Å, Zn–N 4.6 per nm² at 2.01–2.12 Å", "structure": {"cell_A": [[3.243, 0.0, 0.0], [0.0, 20.257, 0.0], [0.0, 0.0, 50.4]], "symbols": "N Mg C N N Mg C N N Mg C N N Mg C N N Mg C N N Mg C N N Mg C N N Mg C N N Mg C N N Mg C N N Mg C N N Mg C N N Mg C N N Mg C N N Mg C N N Mg C N N Mg C N N Mg C N N Mg C N N Mg C N N Mg C N N Mg C N N Mg C N N Mg C N N Mg C N N Mg C N N Mg C N N Mg C N F Zn Zn F F F F Zn Zn F F F F Zn Zn F F F F Zn Zn F F F F Zn Zn F F F F Zn Zn F F F F Zn Zn F F F F Zn Zn F F F F Zn Zn F F F F Zn Zn F F F F Zn Zn F F F F Zn Zn F F F F Zn Zn F F F F Zn Zn F F F F Zn Zn F F F F Zn Zn F F F F Zn Zn F F F F Zn Zn F F F", "substrate_atoms": 112, "positions_from_the_learned_potential_A": [[1.62, 2.48, 6.95], [3.24, 3.78, 7.39], [1.62, 1.31, 7.27], [1.62, 0.13, 7.64], [3.24, 3.56, 9.52], [1.62, 4.95, 9.88], [3.24, 2.41, 9.93], [3.24, 1.26, 10.35], [1.62, 4.58, 12.06], [0.0, 0.91, 12.52], [1.62, 3.44, 12.52], [1.62, 2.3, 12.97], [3.24, 0.56, 14.67], [1.62, 1.95, 15.13], [3.24, 4.48, 15.13], [0.0, 3.34, 15.58], [1.62, 1.59, 17.28], [0.0, 2.99, 17.74], [1.62, 0.46, 17.74], [1.62, 4.38, 18.19], [0.01, 2.65, 19.87], [1.64, 4.04, 20.33], [0.06, 1.53, 20.34], [0.11, 0.41, 20.82], [1.62, 3.72, 22.4], [0.17, 0.15, 23.06], [1.7, 2.59, 22.9], [1.78, 1.51, 23.42], [1.62, 7.54, 6.95], [3.24, 8.85, 7.39], [1.62, 6.38, 7.27], [1.62, 5.2, 7.64], [3.24, 8.62, 9.52], [1.62, 10.01, 9.88], [3.24, 7.47, 9.93], [3.24, 6.33, 10.35], [1.62, 9.65, 12.06], [0.0, 5.98, 12.52], [1.62, 8.51, 12.52], [1.62, 7.37, 12.97], [3.24, 5.62, 14.67], [1.62, 7.01, 15.13], [3.24, 9.55, 15.13], [0.0, 8.41, 15.58], [1.62, 6.66, 17.28], [0.0, 8.05, 17.74], [1.62, 5.52, 17.74], [1.62, 9.45, 18.19], [0.0, 7.69, 19.86], [1.63, 9.03, 20.39], [0.02, 6.57, 20.35], [0.03, 5.45, 20.83], [1.64, 8.54, 22.55], [0.02, 4.9, 22.95], [1.96, 7.54, 23.18], [2.29, 6.52, 23.79], [1.62, 12.61, 6.95], [3.24, 13.91, 7.39], [1.62, 11.44, 7.27], [1.62, 10.26, 7.64], [3.24, 13.68, 9.52], [1.62, 15.07, 9.88], [3.24, 12.54, 9.93], [3.24, 11.39, 10.35], [1.62, 14.71, 12.06], [0.0, 11.04, 12.52], [1.62, 13.57, 12.52], [1.62, 12.43, 12.97], [3.24, 10.68, 14.67], [1.62, 12.08, 15.13], [3.24, 14.61, 15.13], [0.0, 13.47, 15.58], [1.62, 11.72, 17.28], [0.0, 13.12, 17.74], [1.62, 10.58, 17.74], [1.62, 14.51, 18.19], [3.19, 12.69, 19.9], [1.53, 14.12, 20.35], [3.22, 11.55, 20.35], [0.01, 10.41, 20.79], [1.45, 13.87, 22.52], [0.01, 10.14, 22.94], [1.54, 12.69, 22.88], [1.64, 11.53, 23.21], [1.62, 17.67, 6.95], [3.24, 18.97, 7.39], [1.62, 16.51, 7.27], [1.62, 15.33, 7.64], [3.24, 18.75, 9.52], [1.62, 20.14, 9.88], [3.24, 17.6, 9.93], [3.24, 16.46, 10.35], [1.62, 19.77, 12.06], [0.0, 16.1, 12.52], [1.62, 18.64, 12.52], [1.62, 17.5, 12.97], [3.24, 15.75, 14.67], [1.62, 17.14, 15.13], [3.24, 19.67, 15.13], [0.0, 18.54, 15.58], [1.62, 16.79, 17.28], [0.0, 18.18, 17.74], [1.62, 15.65, 17.74], [1.62, 19.57, 18.19], [0.05, 17.86, 19.95], [1.7, 19.26, 20.43], [3.21, 16.68, 20.3], [3.13, 15.51, 20.63], [1.8, 19.07, 22.7], [3.04, 15.31, 22.82], [1.59, 17.86, 22.84], [1.37, 16.68, 22.92], [2.75, 6.08, 43.45], [2.75, 2.71, 42.15], [1.13, 6.08, 42.37], [1.12, 3.94, 42.34], [1.13, 1.48, 42.35], [2.74, 6.08, 40.95], [2.74, 2.71, 40.2], [2.74, 6.08, 38.98], [1.12, 2.7, 38.92], [1.12, 0.66, 38.95], [1.12, 4.75, 38.94], [2.74, 2.7, 37.68], [2.74, 6.09, 36.97], [2.74, 2.71, 35.7], [1.12, 6.08, 35.7], [1.12, 4.03, 35.7], [1.12, 1.39, 35.7], [2.74, 6.08, 34.43], [2.74, 2.71, 33.71], [2.74, 6.08, 32.44], [1.12, 2.71, 32.44], [1.12, 0.65, 32.44], [1.12, 4.76, 32.44], [2.74, 2.7, 31.17], [2.74, 6.09, 30.46], [2.75, 2.7, 29.16], [1.14, 6.14, 29.16], [1.14, 3.98, 29.04], [1.1, 1.36, 29.11], [2.77, 6.22, 27.93], [2.82, 2.61, 27.01], [2.74, 6.39, 25.83], [1.34, 3.21, 25.88], [0.42, 20.16, 25.16], [1.19, 5.13, 26.18], [3.08, 3.71, 24.71], [2.75, 19.59, 43.45], [2.75, 16.21, 42.15], [1.13, 19.59, 42.37], [1.12, 17.44, 42.34], [1.13, 14.98, 42.35], [2.74, 19.59, 40.95], [2.74, 16.21, 40.2], [2.74, 19.59, 38.98], [1.12, 16.21, 38.92], [1.12, 14.17, 38.95], [1.12, 18.25, 38.94], [2.74, 16.21, 37.68], [2.74, 19.59, 36.97], [2.74, 16.21, 35.7], [1.12, 19.59, 35.7], [1.12, 17.53, 35.7], [1.12, 14.89, 35.7], [2.74, 19.59, 34.43], [2.74, 16.21, 33.71], [2.74, 19.59, 32.44], [1.12, 16.21, 32.44], [1.12, 14.16, 32.44], [1.12, 18.27, 32.44], [2.74, 16.21, 31.17], [2.74, 19.59, 30.46], [2.72, 16.17, 29.22], [1.08, 19.57, 29.22], [1.08, 17.55, 29.13], [1.11, 14.88, 29.23], [2.58, 19.56, 27.81], [2.72, 15.99, 27.24], [2.24, 19.17, 25.91], [1.18, 15.85, 25.96], [1.17, 13.84, 25.9], [0.89, 17.83, 25.93], [2.85, 15.5, 24.79], [2.75, 12.84, 43.45], [2.75, 9.46, 42.15], [1.13, 12.84, 42.37], [1.12, 10.69, 42.34], [1.13, 8.23, 42.35], [2.74, 12.84, 40.95], [2.74, 9.46, 40.2], [2.74, 12.83, 38.98], [1.12, 9.46, 38.92], [1.12, 7.41, 38.95], [1.12, 11.5, 38.94], [2.74, 9.46, 37.68], [2.74, 12.84, 36.97], [2.74, 9.46, 35.7], [1.12, 12.84, 35.7], [1.12, 10.78, 35.7], [1.12, 8.14, 35.7], [2.74, 12.83, 34.43], [2.74, 9.46, 33.71], [2.74, 12.84, 32.44], [1.12, 9.46, 32.44], [1.12, 7.41, 32.44], [1.12, 11.51, 32.44], [2.74, 9.46, 31.17], [2.74, 12.84, 30.46], [2.77, 9.48, 29.25], [1.13, 12.83, 29.26], [1.15, 10.82, 29.22], [1.15, 8.18, 29.21], [2.76, 12.87, 27.98], [2.83, 9.59, 27.31], [2.79, 12.66, 26.05], [1.27, 9.52, 26.08], [1.09, 7.6, 26.13], [1.17, 11.48, 26.08], [2.97, 9.57, 24.8]], "relaxed_positions_A": [[1.62, 2.48, 6.95], [3.24, 3.78, 7.39], [1.62, 1.31, 7.27], [1.62, 0.13, 7.64], [3.24, 3.56, 9.52], [1.62, 4.95, 9.88], [3.24, 2.41, 9.93], [3.24, 1.26, 10.35], [1.62, 4.58, 12.06], [0.0, 0.91, 12.52], [1.62, 3.44, 12.52], [1.62, 2.3, 12.97], [3.24, 0.56, 14.67], [1.62, 1.95, 15.13], [3.24, 4.48, 15.13], [0.0, 3.34, 15.58], [1.62, 1.59, 17.28], [0.0, 2.99, 17.74], [1.62, 0.46, 17.74], [1.62, 4.38, 18.19], [-0.0, 2.51, 19.9], [1.62, 4.0, 20.28], [0.08, 1.47, 20.53], [0.16, 0.41, 21.17], [1.61, 3.68, 22.35], [0.37, 0.35, 23.64], [1.7, 2.82, 23.18], [1.8, 1.92, 24.04], [1.62, 7.54, 6.95], [3.24, 8.85, 7.39], [1.62, 6.38, 7.27], [1.62, 5.2, 7.64], [3.24, 8.62, 9.52], [1.62, 10.01, 9.88], [3.24, 7.47, 9.93], [3.24, 6.33, 10.35], [1.62, 9.65, 12.06], [0.0, 5.98, 12.52], [1.62, 8.51, 12.52], [1.62, 7.37, 12.97], [3.24, 5.62, 14.67], [1.62, 7.01, 15.13], [3.24, 9.55, 15.13], [0.0, 8.41, 15.58], [1.62, 6.66, 17.28], [0.0, 8.05, 17.74], [1.62, 5.52, 17.74], [1.62, 9.45, 18.19], [-0.06, 7.73, 19.91], [1.53, 9.16, 20.36], [-0.03, 6.56, 20.26], [0.0, 5.39, 20.6], [1.42, 8.95, 22.49], [0.01, 5.25, 22.76], [1.53, 7.75, 22.78], [1.63, 6.57, 23.0], [1.62, 12.61, 6.95], [3.24, 13.91, 7.39], [1.62, 11.44, 7.27], [1.62, 10.26, 7.64], [3.24, 13.68, 9.52], [1.62, 15.07, 9.88], [3.24, 12.54, 9.93], [3.24, 11.39, 10.35], [1.62, 14.71, 12.06], [0.0, 11.04, 12.52], [1.62, 13.57, 12.52], [1.62, 12.43, 12.97], [3.24, 10.68, 14.67], [1.62, 12.08, 15.13], [3.24, 14.61, 15.13], [0.0, 13.47, 15.58], [1.62, 11.72, 17.28], [0.0, 13.12, 17.74], [1.62, 10.58, 17.74], [1.62, 14.51, 18.19], [3.24, 12.84, 19.91], [1.61, 14.2, 20.36], [3.18, 11.7, 20.36], [-0.12, 10.57, 20.81], [1.61, 14.03, 22.54], [-0.2, 10.16, 23.01], [1.99, 13.02, 23.13], [2.41, 12.03, 23.72], [1.62, 17.67, 6.95], [3.24, 18.97, 7.39], [1.62, 16.51, 7.27], [1.62, 15.33, 7.64], [3.24, 18.75, 9.52], [1.62, 20.14, 9.88], [3.24, 17.6, 9.93], [3.24, 16.46, 10.35], [1.62, 19.77, 12.06], [0.0, 16.1, 12.52], [1.62, 18.64, 12.52], [1.62, 17.5, 12.97], [3.24, 15.75, 14.67], [1.62, 17.14, 15.13], [3.24, 19.67, 15.13], [0.0, 18.54, 15.58], [1.62, 16.79, 17.28], [0.0, 18.18, 17.74], [1.62, 15.65, 17.74], [1.62, 19.57, 18.19], [0.04, 17.99, 19.98], [1.69, 19.33, 20.37], [3.25, 16.8, 20.3], [3.23, 15.63, 20.62], [2.08, 19.2, 23.73], [3.2, 15.53, 22.79], [1.8, 18.08, 23.25], [1.52, 17.01, 22.8], [2.75, 5.74, 43.41], [2.75, 2.36, 42.11], [1.13, 5.74, 42.32], [1.13, 3.6, 42.3], [1.13, 1.13, 42.3], [2.75, 5.74, 40.91], [2.75, 2.36, 40.15], [2.74, 5.74, 38.94], [1.12, 2.36, 38.87], [1.12, 0.32, 38.9], [1.12, 4.4, 38.9], [2.74, 2.36, 37.64], [2.74, 5.74, 36.93], [2.74, 2.36, 35.66], [1.12, 5.74, 35.66], [1.12, 3.68, 35.65], [1.12, 1.04, 35.66], [2.74, 5.74, 34.39], [2.74, 2.36, 33.67], [2.74, 5.74, 32.4], [1.12, 2.36, 32.4], [1.12, 0.31, 32.4], [1.12, 4.42, 32.4], [2.74, 2.36, 31.13], [2.74, 5.74, 30.42], [2.77, 2.38, 29.12], [1.16, 5.79, 29.19], [1.16, 3.67, 29.15], [1.12, 1.05, 29.08], [2.82, 5.97, 27.99], [2.89, 2.27, 27.01], [2.86, 5.72, 26.06], [1.26, 2.58, 25.86], [0.57, 20.4, 25.66], [1.32, 4.4, 26.53], [3.11, 4.58, 24.53], [2.75, 19.24, 43.41], [2.75, 15.87, 42.11], [1.13, 19.24, 42.32], [1.13, 17.1, 42.3], [1.13, 14.64, 42.3], [2.75, 19.24, 40.91], [2.75, 15.86, 40.15], [2.74, 19.24, 38.94], [1.12, 15.86, 38.87], [1.12, 13.82, 38.9], [1.12, 17.91, 38.9], [2.74, 15.86, 37.64], [2.74, 19.25, 36.93], [2.74, 15.87, 35.66], [1.12, 19.24, 35.66], [1.12, 17.19, 35.65], [1.12, 14.54, 35.66], [2.74, 19.24, 34.39], [2.74, 15.87, 33.67], [2.74, 19.24, 32.4], [1.12, 15.87, 32.4], [1.12, 13.81, 32.4], [1.12, 17.92, 32.4], [2.74, 15.86, 31.13], [2.74, 19.25, 30.42], [2.71, 15.85, 29.18], [1.05, 19.24, 29.13], [1.07, 17.2, 29.14], [1.1, 14.55, 29.17], [2.58, 19.22, 27.81], [2.69, 15.75, 27.22], [2.36, 18.98, 25.83], [1.13, 15.63, 26.0], [1.09, 13.64, 25.87], [0.85, 17.69, 25.96], [2.84, 15.56, 24.71], [2.75, 12.49, 43.41], [2.75, 9.12, 42.11], [1.13, 12.49, 42.32], [1.13, 10.35, 42.3], [1.13, 7.88, 42.3], [2.75, 12.49, 40.91], [2.75, 9.11, 40.15], [2.74, 12.49, 38.94], [1.12, 9.11, 38.87], [1.12, 7.07, 38.9], [1.12, 11.16, 38.9], [2.74, 9.11, 37.64], [2.74, 12.49, 36.93], [2.74, 9.11, 35.66], [1.12, 12.49, 35.66], [1.12, 10.44, 35.65], [1.12, 7.79, 35.66], [2.74, 12.49, 34.39], [2.74, 9.12, 33.67], [2.74, 12.49, 32.4], [1.12, 9.11, 32.4], [1.12, 7.06, 32.4], [1.12, 11.17, 32.4], [2.74, 9.11, 31.13], [2.74, 12.49, 30.42], [2.77, 9.14, 29.19], [1.11, 12.49, 29.09], [1.14, 10.45, 29.13], [1.16, 7.83, 29.26], [2.73, 12.51, 27.83], [2.82, 8.94, 27.24], [2.72, 12.3, 25.77], [1.23, 9.03, 26.02], [1.23, 7.0, 25.88], [1.1, 11.04, 26.09], [2.9, 9.25, 24.76]], "largest_force_eV_per_A": 0.068}, "notes_on_the_results": {"warnings": ["The joined cell has rearranged, moving an atom of N in MgCN₂ by 1.4 Å and an atom of F in ZnF₂ by 2.2 Å, and another search could end elsewhere.", "The crystals have begun to react or mix, and the values include that. These atoms have lost at least half of their shortest bonds to their own crystal, and are bonded to the other: 1 F of ZnF₂ (from Zn to Mg)."]}, "run_times": ["structure search with the learned potential PET-MAD and D3 (220 atoms): 832 s on 16 vCPUs (AMD EPYC).", "r²SCAN+rVV10 potentials and edges of a bulk crystal in our DFT code, 2 runs (4 to 6 atoms): 4 to 5 s each on 16 vCPUs (AMD EPYC).", "HSE06 band edges of a bulk crystal in our DFT code, 2 runs (4 to 6 atoms): 6 to 7 s each on 16 vCPUs (AMD EPYC).", "r²SCAN+rVV10 relaxation of a slab in our DFT code, 3 runs (108 to 220 atoms): 101 to 2,304 s each on 16 vCPUs (AMD EPYC, Intel Xeon).", "r²SCAN+rVV10 single point of a slab in our DFT code, 3 runs (108 to 220 atoms): 54 to 295 s each on 16 vCPUs (AMD EPYC)."]}